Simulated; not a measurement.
{"material": "amorphous Ge₂₆As₁₈Si₁₀S₄₆", "family": "chalcogenide glasses", "design": {"Ge": 26, "As": 18, "Sb": 0, "Si": 10, "Ga": 0, "chalcogens": {"S": 100}}, "nominal_atomic_percent": {"Ge": 26, "As": 18, "Si": 10, "S": 46.0}, "method": "One small cell of this glass, which a learned potential quenched from the melt. r²SCAN-D3 in the DFT code relaxed the atoms without spin, in a cell whose volume the potential had set, and HSE06 was run on the result. A gap lies between a cell's highest filled and lowest empty levels at Γ. The gap without tail states leaves about four orbitals per hundred atoms out of each band. The formation energy is from the elements' crystals, with no correction. The quench is many orders of magnitude faster than any real melt's, and the glass has no hydrogen or pores, so a deposited film may be denser or lighter. This composition may crystallise or unmix when it is really melted. In tests r²SCAN-D3 lowered the potential's resting cells by 20 to 75 meV/atom, so the potential's structures are approximate.", "check_against_measurements": "None of these values has been checked against measurements.", "atoms_in_the_cell": {"As": 14, "Ge": 20, "S": 36, "Si": 8}, "shows_crystalline_order": false, "formation_energy_ev_per_atom": -0.246, "r2scan_gap_ev": 0.705, "r2scan_gap_without_tail_states_ev": 1.626, "hse06_gap_ev": 1.075, "hse06_gap_without_tail_states_ev": 2.052, "relaxation": {"converged": true, "steps": 10, "energy_change_ev": -2.008, "largest_force_left_ev_per_angstrom": 0.032}, "structure_from_the_learned_potential": {"cubic_cell_side_angstrom": 12.714, "positions_angstrom": {"As": [[8.016, 4.356, 0.311], [10.841, 7.352, 11.704], [3.691, 1.069, 8.294], [5.947, 12.609, 2.514], [12.22, 5.853, 2.234], [10.867, 4.886, 11.435], [10.867, 2.404, 1.392], [12.438, 4.09, 0.468], [3.349, 11.028, 3.066], [5.255, 11.905, 7.207], [5.604, 3.944, 0.802], [8.198, 1.623, 12.337], [6.38, 4.695, 11.248], [6.755, 11.786, 9.187]], "Ge": [[6.89, 7.413, 8.747], [5.953, 1.495, 4.325], [5.435, 0.924, 10.005], [5.991, 1.499, 0.668], [5.126, 6.496, 3.366], [6.864, 8.443, 1.121], [12.667, 4.489, 9.307], [12.631, 7.737, 0.687], [3.507, 3.68, 8.649], [3.781, 2.828, 4.399], [1.708, 7.907, 5.88], [5.85, 10.052, 10.827], [8.816, 6.813, 0.682], [7.438, 4.834, 4.797], [8.695, 12.083, 1.376], [12.068, 7.897, 9.536], [1.83, 0.446, 3.03], [7.17, 2.587, 10.295], [12.198, 1.493, 3.259], [1.716, 9.115, 3.538]], "S": [[12.047, 1.595, 7.277], [11.599, 1.473, 10.517], [6.636, 8.297, 6.699], [10.64, 11.629, 12.695], [8.799, 2.598, 8.737], [10.11, 11.597, 7.594], [12.689, 10.058, 9.668], [3.766, 6.556, 5.542], [8.493, 5.877, 9.029], [5.074, 7.604, 12.591], [7.242, 10.501, 0.13], [6.121, 8.608, 3.25], [3.153, 9.358, 7.007], [3.361, 10.524, 0.853], [1.873, 3.376, 10.583], [1.677, 4.019, 7.14], [11.01, 8.197, 7.556], [4.722, 6.889, 8.982], [0.271, 11.006, 6.255], [1.76, 7.807, 12.106], [3.055, 2.228, 2.315], [12.64, 3.364, 4.444], [4.476, 0.613, 11.986], [1.98, 0.021, 9.356], [9.459, 4.616, 5.983], [6.247, 4.284, 6.793], [2.353, 0.991, 5.397], [6.711, 0.608, 6.262], [1.061, 6.523, 9.233], [7.69, 2.766, 3.727], [7.694, 8.716, 10.282], [2.842, 7.327, 2.494], [10.623, 0.27, 4.392], [10.012, 6.291, 2.549], [12.619, 9.428, 2.166], [1.077, 0.538, 12.659]], "Si": [[0.853, 2.404, 6.054], [1.023, 1.408, 10.68], [11.49, 12.535, 6.259], [8.192, 4.296, 7.612], [3.295, 8.404, 0.709], [11.704, 10.193, 7.781], [4.583, 7.812, 7.052], [11.642, 0.747, 12.559]]}}, "structure_relaxed_by_dft": {"cubic_cell_side_angstrom": 12.714, "positions_angstrom": {"As": [[8.021, 4.179, 0.459], [10.889, 7.265, 11.872], [3.673, 1.064, 8.356], [5.78, 12.564, 2.591], [12.234, 5.894, 2.324], [10.994, 4.835, 11.606], [10.938, 2.371, 1.29], [12.605, 4.123, 0.615], [3.526, 11.408, 2.739], [5.036, 11.956, 7.075], [5.562, 4.046, 0.818], [8.042, 1.527, 12.494], [6.52, 4.63, 11.303], [6.604, 11.627, 9.005]], "Ge": [[7.101, 7.382, 8.888], [5.688, 1.598, 4.318], [5.482, 0.817, 9.974], [5.762, 1.568, 0.725], [5.443, 6.707, 3.369], [7.064, 8.653, 1.076], [12.297, 4.393, 9.374], [0.105, 7.711, 0.764], [3.273, 3.62, 8.541], [3.671, 3.139, 4.246], [1.981, 7.811, 6.077], [5.774, 9.921, 10.749], [8.805, 6.721, 0.623], [7.434, 4.742, 4.752], [8.665, 12.166, 1.12], [11.775, 7.964, 9.629], [1.942, 0.723, 2.794], [7.195, 2.458, 10.364], [12.244, 1.417, 3.093], [1.702, 9.306, 3.661]], "S": [[12.204, 1.479, 7.175], [11.589, 1.269, 10.437], [6.744, 8.441, 6.914], [10.695, 11.537, 0.121], [8.75, 2.49, 8.746], [9.984, 11.727, 7.432], [12.391, 10.112, 9.776], [3.994, 6.593, 5.689], [8.565, 5.736, 9.073], [5.233, 7.49, 0.185], [7.053, 10.778, 0.031], [6.541, 8.741, 3.294], [3.153, 9.211, 7.449], [3.435, 10.563, 0.654], [1.688, 3.291, 10.396], [1.703, 4.115, 6.865], [10.569, 8.276, 7.757], [4.941, 6.821, 9.159], [0.179, 10.779, 6.387], [1.938, 7.686, 12.15], [2.991, 2.517, 2.058], [12.582, 3.301, 4.252], [4.347, 0.729, 11.888], [2.034, 12.588, 9.326], [9.458, 4.498, 5.943], [6.251, 4.263, 6.783], [2.432, 1.136, 5.161], [6.503, 0.692, 6.273], [0.65, 6.502, 9.209], [7.53, 2.654, 3.641], [7.78, 8.684, 10.478], [2.967, 7.6, 2.711], [10.9, 12.667, 4.161], [10.081, 6.54, 2.552], [0.041, 9.534, 2.114], [1.095, 0.42, 12.589]], "Si": [[0.862, 2.457, 5.902], [1.019, 1.255, 10.606], [11.55, 12.432, 6.169], [8.194, 4.21, 7.583], [3.41, 8.419, 0.802], [11.43, 10.218, 7.867], [4.742, 7.805, 7.281], [11.671, 0.652, 12.5]]}}, "run_times": ["a learned potential's quench at 0.5 K/ps in LAMMPS, 4 melts to a run, 4 runs (400 atoms): 5,071 to 6,707 s each on 4 vCPUs (AMD EPYC, Intel Xeon).", "a learned potential's quench of 6 small cells in LAMMPS (80 atoms): 286 s on 4 vCPUs (AMD EPYC).", "r²SCAN-D3 relaxation, 6 runs (78 to 80 atoms): 47 to 226 s each on 16 vCPUs (AMD EPYC, Intel Xeon).", "r²SCAN-D3 single point, 6 runs (78 to 80 atoms): 17 to 38 s each on 16 vCPUs (AMD EPYC, Intel Xeon).", "HSE06 single point, 6 runs (78 to 80 atoms): 23 to 70 s each on 16 vCPUs (AMD EPYC, Intel Xeon)."]}